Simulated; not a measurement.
{"title": "Ordered monolayers of R–NH₂ (R = phenyl) on bare α-Al₂O₃(0001)", "method": "Plane-wave PAW DFT in VASP 6.6.1, at 0 K with no vibrations. rev-vdW-DF2 relaxed the structures, and r²SCAN+rVV10, optB88-vdW and BEEF-vdW are single points on those. The three vdW-DFs use VASP's recommended PAW datasets at 500 eV, and r²SCAN+rVV10 harder ones at 600 eV. The single points have real-space projectors, a dipole correction and on a metal a finer mesh of k-points than the relaxations. Smearing is Gaussian, of 0.15 eV on a metal and otherwise 0.03, and energies are extrapolated to none. At each density, rigid molecules with extended chains were packed from random starts, the learned potential PET-MAD-S with D3 relaxed and varied the best of those, and DFT relaxed the lowest few. The free molecule is the lowest of up to four conformers, with its chain extended. A second search on the potential began from the lowest arrangements of the heads and their protons that it had found with ethyl tails.", "known_errors": "This kind of calculation missed our marks against measured monolayers, each of which was compared at its measured density, or else at the one with the lowest energy per molecule. For 33 layers the change of work function was off by 0.5 to 0.6 eV (69 to 87%, by the functional), mostly too negative, which is about as poor as guessing one value. Only 8 of those were measured from a clean face, and there rev-vdW-DF2 was off by 0.4 eV (56%). The tilts of 22 were off by 23° (109%), mostly too large. The thicknesses of 13 were off by 18%, and the densities of 18 by 19%, both mostly too small. The energies are unchecked. A second, harder search of 55 random layers found a packing over 0.1 eV lower for 3 of them, by up to 0.3 eV (16%). It moved their changes of work function, which depend strongly on the packing, by about 0.14 eV (12%) on average, and by up to 1.6 eV. Finer k-points moved 16 layers' energies by at most 0.02 eV (0.3% on average). The layer is a perfect crystal with at most three molecules in its cell, on a flat face. So small a cell can space the heads unevenly, which overstates a layer's crowding. A real layer has disordered chains, domains and pinholes, and may rebuild the face, as thiolates do on Cu, Ag and Au by binding adatoms. The search started from the stated form of the head, with acidic protons free to move, so another form may be lower. No barrier to forming the layer, or to its falling apart, was calculated. The energies leave out the entropy that a gas loses on binding, and any solvent, so they don't by themselves say which density forms. ", "face": {"name": "bare α-Al₂O₃(0001)", "made": "The slab was cut from the bulk crystal, with 4 Al–O₃–Al layers, of which the lowest is held. Its back is bare and relaxed. It keeps the lattice constants of r²SCAN+rVV10, and was relaxed again in each layer's own cell."}, "molecule": {"formula": "C₆H₇N", "smiles": "Nc1ccccc1", "R": "phenyl"}, "equation": "R–NH₂ → RNH₂*", "notation": "* marks what is on the face, and a negative energy is downhill from the clean face and the gas. A tilt is from the face's normal, and the thickness runs from the clean face's highest atom to each molecule's highest, both other than H, and is averaged over the cell's molecules. The change of work function is that of the vacuum level over the face, against that under the slab. It leaves out band bending.", "layers": [{"molecules_per_nm²": 5.11, "area_per_molecule_Å²": 19.6, "molecules_in_the_cell": 2, "k_points": "2×4", "energy_of_the_equation_per_molecule_eV": {"rev-vdW-DF2": -1.42, "r²SCAN+rVV10": -1.56, "optB88-vdW": -1.65, "BEEF-vdW": -0.95}, "energy_per_area_in_rev-vdW-DF2_eV_per_nm²": -7.3, "change_of_work_function_eV": {"rev-vdW-DF2": -3.18, "r²SCAN+rVV10": -3.21, "optB88-vdW": -3.21, "BEEF-vdW": -3.2}, "tilt_of_each_tail_degrees": [25, 52], "thickness_Å": 5.6, "each_molecule's_bonds_to_the_face_Å": ["N–Al 2.05", "N–Al 2.07"], "packings_relaxed_with_the_potential": 240, "DFT's_other_packings_above_it_eV_per_molecule": [0.02, 0.07]}, {"molecules_per_nm²": 3.41, "area_per_molecule_Å²": 29.3, "molecules_in_the_cell": 2, "k_points": "2×4", "energy_of_the_equation_per_molecule_eV": {"rev-vdW-DF2": -1.83, "r²SCAN+rVV10": -1.98, "optB88-vdW": -2.02, "BEEF-vdW": -1.55}, "energy_per_area_in_rev-vdW-DF2_eV_per_nm²": -6.2, "change_of_work_function_eV": {"rev-vdW-DF2": -1.84, "r²SCAN+rVV10": -1.82, "optB88-vdW": -1.85, "BEEF-vdW": -1.85}, "tilt_of_each_tail_degrees": [55, 45], "thickness_Å": 5.0, "each_molecule's_bonds_to_the_face_Å": ["N–Al 2.02", "N–Al 2.02"], "packings_relaxed_with_the_potential": 236, "DFT's_other_packings_above_it_eV_per_molecule": [0.0, 0.1]}, {"molecules_per_nm²": 2.56, "area_per_molecule_Å²": 39.1, "molecules_in_the_cell": 1, "k_points": "2×4", "energy_of_the_equation_per_molecule_eV": {"rev-vdW-DF2": -1.86, "r²SCAN+rVV10": -2.03, "optB88-vdW": -2.02, "BEEF-vdW": -1.53}, "energy_per_area_in_rev-vdW-DF2_eV_per_nm²": -4.8, "change_of_work_function_eV": {"rev-vdW-DF2": -1.24, "r²SCAN+rVV10": -1.21, "optB88-vdW": -1.26, "BEEF-vdW": -1.23}, "tilt_of_each_tail_degrees": [55], "thickness_Å": 4.8, "each_molecule's_bonds_to_the_face_Å": ["N–Al 2.01"], "packings_relaxed_with_the_potential": 180, "DFT's_other_packings_above_it_eV_per_molecule": [0.01, 0.02]}], "between_the_densities": {"molecules_per_nm²_with_the_lowest_energy_per_molecule": {"rev-vdW-DF2": 2.56, "r²SCAN+rVV10": 2.56, "optB88-vdW": 3.41, "BEEF-vdW": 3.41}, "one_density_is_within_0.05_eV_of_the_lowest_in_every_method": true, "energy_of_each_added_molecule_eV": {"from 2.56 to 3.41 per nm²": {"rev-vdW-DF2": -1.8, "r²SCAN+rVV10": -1.8, "optB88-vdW": -2.0, "BEEF-vdW": -1.6}, "from 3.41 to 5.11 per nm²": {"rev-vdW-DF2": -0.6, "r²SCAN+rVV10": -0.7, "optB88-vdW": -0.9, "BEEF-vdW": 0.3}}, "note": "An added molecule's energy is a small difference between two layers, which magnifies their errors several times."}, "structure_of_one_layer": {"molecules_per_nm²": 5.11, "cell_Å": [[2.695, 7.779, 0.0], [-4.491, 1.556, 0.0], [0.0, 0.0, 30.0]], "atoms_Å": ["Al -4.49 1.56 1.00 held", "O -1.57 0.59 1.14 held", "O -0.62 3.01 1.14 held", "O -3.19 2.62 1.14 held", "Al -3.59 4.15 2.00 held", "Al -1.80 2.08 2.31", "O 0.61 4.04 3.31", "O -0.21 1.62 3.30", "O -2.19 3.67 3.30", "Al 0.00 -0.00 4.18", "Al 0.89 2.59 4.64", "O -0.63 3.21 5.53", "O -3.36 2.53 5.53", "O 1.31 8.27 5.50", "Al -1.79 2.06 6.52", "Al 0.01 -0.01 6.77", "O -2.01 3.57 7.80", "O -2.97 1.13 7.69", "O -0.40 1.49 7.70", "Al 0.87 2.60 8.09", "Al -0.90 4.67 1.00 held", "O -2.47 5.26 1.14 held", "O -1.52 7.68 1.14 held", "O 0.40 5.74 1.14 held", "Al 0.00 7.26 2.00 held", "Al -2.69 6.74 2.30", "O -0.28 8.72 3.29", "O -1.12 6.29 3.29", "O 1.40 6.78 3.29", "Al -0.90 4.67 4.20", "Al 0.01 7.26 4.62", "O -1.51 7.88 5.49", "O 0.21 5.63 5.49", "O -2.29 5.14 5.52", "Al 1.80 5.19 6.47", "Al -0.90 4.67 6.80", "O 1.58 6.66 7.62", "O 0.64 4.25 7.63", "O -1.27 6.20 7.71", "Al 0.03 7.26 8.06", "N -4.47 4.68 9.88", "C -4.42 4.05 11.18", "C -3.70 2.86 11.33", "C -3.55 2.30 12.59", "C -4.11 2.90 13.72", "C -4.85 4.08 13.57", "C -5.00 4.64 12.30", "H -5.42 4.69 9.43", "H -4.20 5.67 9.96", "H -3.24 2.42 10.44", "H -2.96 1.40 12.72", "H -3.98 2.45 14.70", "H -5.30 4.57 14.43", "H -5.56 5.57 12.18", "N -3.89 9.21 10.01", "C -3.33 8.23 10.93", "C -3.57 8.31 12.30", "C -3.03 7.36 13.17", "C -2.25 6.32 12.67", "C -2.03 6.24 11.29", "C -2.57 7.19 10.42", "H -3.15 9.84 9.64", "H -4.59 9.79 10.48", "H -4.18 9.11 12.71", "H -3.23 7.43 14.24", "H -1.83 5.57 13.35", "H -1.44 5.43 10.85", "H -2.42 7.10 9.33"]}, "run_times": ["rev-vdW-DF2 relaxation of a molecule in VASP, with the learned potential PET-MAD-S choosing the steps (14 atoms): 173 s on 32 vCPUs (AMD EPYC).", "single points of a molecule in VASP, in rev-vdW-DF2, optB88-vdW, BEEF-vdW (14 atoms): 214 s on 32 vCPUs (AMD EPYC).", "single points of a molecule in VASP, in r²SCAN+rVV10 (14 atoms): 139 s on 32 vCPUs (AMD EPYC).", "search over packings with the learned potential PET-MAD-S and D3, 12 runs (60 to 88 atoms): 284 to 535 s each on 32 vCPUs (AMD EPYC, Intel Xeon).", "rev-vdW-DF2 relaxation in VASP, with the learned potential PET-MAD-S choosing the steps, 12 runs (54 to 88 atoms): 478 to 1,287 s each on 32 vCPUs (AMD EPYC, Intel Xeon).", "rev-vdW-DF2 relaxation in VASP, with the learned potential PET-MAD-S choosing the steps, 3 runs (40 atoms): 460 to 541 s each on 16 vCPUs (AMD EPYC).", "single points in VASP, in rev-vdW-DF2, optB88-vdW, BEEF-vdW, 4 runs (54 to 88 atoms): 495 to 922 s each on 32 vCPUs (AMD EPYC).", "single points in VASP, in r²SCAN+rVV10, 5 runs (40 to 88 atoms): 438 to 950 s each on 32 vCPUs (AMD EPYC, Intel Xeon).", "single points in VASP, in rev-vdW-DF2, with spin, 3 runs (54 to 88 atoms): 295 to 512 s each on 32 vCPUs (AMD EPYC, Intel Xeon).", "single points in VASP, in rev-vdW-DF2, optB88-vdW, BEEF-vdW (40 atoms): 376 s on 16 vCPUs (Intel Xeon).", "search over packings with the learned potential PET-MAD-S and D3, 6 runs (50 to 54 atoms): 150 to 370 s each on 16 vCPUs (AMD EPYC, Intel Xeon)."]}